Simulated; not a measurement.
{"material": "Fd-3m LuIr₂(100) on Pnma Sb₂S₃(100)", "family": "metals on semiconductors and insulators", "design": {"substrate": "Sb2S3", "film": "LuIr2", "fit": 1}, "method": "One abrupt interface between two stoichiometric slabs in vacuum, at 0 K, with the film strained to the substrate. Indices are on the axes of each space group's standard setting. Each crystal was relaxed beforehand in r²SCAN+rVV10 in VASP. The learned potential PET-MAD ranked its faces and endings, and with D3 chose the arrangement, and but for magnetic metals and some other magnets set the film's thinning and inner displacements and each slab's far face, which DFT holds as they are. r²SCAN+rVV10 in our DFT code (PAW, 480 eV, dipole correction) relaxed up to 6 Å on each side of the interface, and the same atoms of each slab alone, for up to three pairs of endings. The values are those of the pair with the highest work of separation less the cost of its two cuts, which is the potential's less what the bare slabs gain in DFT. Band edges are those of the unstrained bulk crystals in HSE06, plus any spin–orbit shift from r²SCAN in VASP, lined up by the atoms' potentials in each slab's middle, and followed to the interface along any field there.", "check_against_measurements": {"summary": "The barriers were compared with published measurements on 249 pairs, whatever face was measured and with a pair's two barriers related by its measured gap, and were 0.45 eV off for electrons and 0.53 for holes (root mean square), with the largest misses on wide gaps. Their differences between two substrates under one metal beat predicting none, though for electrons only narrowly without the gaps of over 5 eV, but those between two metals on one substrate didn't: they were 0.44 eV off against 0.38, though 70% of those measured at 0.2 eV or more had the right sign. The works were compared with those of 62 pairs, mostly from liquid drops on ceramics or glass and then raised by 28% (the median by which the solid metals' calculated surface energies exceed their liquids' measured surface tensions), and were 0.76 J/m² too high on average, most of all on nitrides, SiC and diamond, and their differences were worse than predicting none (1.04 against 0.54 J/m²). The dipole is unchecked. Where two metals' barriers were calculated to differ by 0.65 eV or more, the measured difference was typically a third of that, so a ranking of metals is the calculation's, and may not hold in real contacts. The 25 electron barriers that were calculated at 0.6 eV or less, with 1.5 eV or more for holes, were 0.5 eV too low on average. About a fifth of the library was added after this comparison: most of its magnets, ordered alloys and semimetals, every crystal of over 24 atoms, and those with Pr, Nd or a noble gas. Eleven electron barriers with those metals, seven of them Cr's, were then 0.77 eV off, or 0.43 without Cr on BN, which was 2.2 eV too low. Three more were stopped unfinished.", "properties": {"electron barrier": {"bar": "missed, with an error in a change of substrate of 0.63 eV, against a bar of 0.40 and 1.31 for predicting no change", "least_change_taken_as_resolved": "0.65 eV"}, "hole barrier": {"bar": "missed, with an error in a change of substrate of 0.80 eV, against a bar of 0.40 and 1.71 for predicting no change", "least_change_taken_as_resolved": "0.8 eV"}}, "failed": {"a barrier's change between two metals on one substrate": "an error of 0.44 eV, against a bar of 0.40 and 0.38 for predicting no change", "work of separation": "an error in a change of 1.04 J/m², against a bar of 0.45 and 0.54 for predicting no change"}}, "known_limit": "Against measurements of liquid metals on crystals with a gap, this method's works of separation did worse than predicting no change. They are those of ideal, clean faces, and can be many times the measured ones, above all on diamond, SiC and nitrides. Where our DFT code holds a lanthanide's 4f shell in the core, it uses pslibrary's PAW files with an added f projector. That projector was set by agreement with VASP, so a repeat in VASP isn't wholly independent.", "warnings": ["The 4f electrons of Lu are held in the core, as for a trivalent atom, by pslibrary's PAW files with an added f projector that was set by agreement with VASP.", "Nothing tests how far the two crystals would react in time, or whether this interface could be grown. Other faces, endings or oxygen contents can give very different values."], "caution": "Some of these results are doubtful; see the notes after them.", "substrate": {"formula": "Sb2S3", "space_group": "Pnma", "lattice_lengths_A": [11.443, 3.839, 11.22], "face": "(100)", "cells_in_the_ending": 1, "outer_planes_before_relaxing": "S, SbS at 0.8 Å, SbS at 1.9 Å, SbS at 2.8 Å", "on_the_relaxed_bare_face": "each element's outermost atom lies at a depth of 0.0 Å for S and 0.7 Å for Sb", "hse06_gap_eV": 1.78, "r2scan_rvv10_gap_without_spin_orbit_coupling_eV": 1.47, "spin_orbit_coupling_included": true, "bare_ionisation_energy_eV": 5.78, "bare_electron_affinity_eV": 4.0}, "film": {"formula": "LuIr2", "space_group": "Fd-3m", "lattice_lengths_A": [7.431, 7.431, 7.431], "face": "(100)", "cells_in_the_ending": 1, "outer_planes_before_relaxing": "Lu, Ir₂ at 0.9 Å, Lu at 1.9 Å, Ir₂ at 2.8 Å", "on_the_relaxed_bare_face": "each element's outermost atom lies at a depth of 0.0 Å for Lu and 0.8 Å for Ir", "note": "The lattice lengths are the unstrained crystal's, and the bare levels the strained film's.", "bare_work_function_eV": 3.53}, "fit": "3 cells of LuIr₂(100) on 2 of Sb₂S₃(100), with [001] along [010], in 86.1 Å² and 143 atoms; the film is strained by +3.3% and +0.7% in the plane and −2.1% along its normal", "values": {"electron_barrier_eV": 1.31, "hole_barrier_eV": 0.48, "work_of_separation_J_per_m2": 2.36, "shortest_distance_across_A": 2.25, "interface_dipole_eV": -1.77}, "standard_errors": {"work_of_separation_J_per_m2": 0.01, "electron_barrier_eV": 0.16, "hole_barrier_eV": 0.16, "interface_dipole_eV": 0.43, "shortest_distance_across_A": 0.02}, "definitions": {"electron_barrier_eV": "The substrate's conduction edge less the Fermi level.", "hole_barrier_eV": "The Fermi level less the substrate's valence edge.", "work_of_separation_J_per_m2": "The energy to part the interface into two relaxed slabs, with the film still strained.", "shortest_distance_across_A": "The shortest distance between an atom of the substrate and one of the film.", "interface_dipole_eV": "How far joining raises the film's levels against the substrate's, from where a common vacuum level puts them.", "standard_errors": "Rough allowances for tied endings, a field in a slab, charge in r²SCAN's bands or a semimetal's gap on the k-mesh. They aren't statistical, and leave out the method's own error."}, "search": ["the learned potential PET-MAD, with D3's dispersion, relaxed 32 placings of 3 pairs of endings, and has a work of separation of 2.37 J/m² for this one", "Sb₂S₃ ends, before relaxing and in one cell of its face, in S, SbS at 0.8 Å, SbS at 1.9 Å, SbS at 2.8 Å", "LuIr₂ ends, before relaxing and in one cell of its face, in Lu, Ir₂ at 0.9 Å, Lu at 1.9 Å, Ir₂ at 2.8 Å"], "other_endings": ["in the same DFT with LuIr₂ ending in Ir, Lu at 0.9 Å, Ir₂ at 1.9 Å, Lu at 2.8 Å (the cut goes through a plane of Ir₂, and leaves it partly filled, with Ir), which ranks 0.21 J/m² behind: electron barrier 0.98 eV, hole barrier 0.81 eV, dipole −0.91 eV and work of separation 2.35 J/m², with a bare work function of 4.07 eV for LuIr₂ and Ir–S nearest across (its joined cell's furthest atom, of S, moved 3.37 Å; less sure, for a rearranged joined cell and the start of a reaction or of mixing)", "in the same DFT with LuIr₂ ending in Ir₂, Lu at 0.9 Å, Ir₂ at 1.9 Å, Lu at 2.8 Å, which ranks 0.68 J/m² behind: electron barrier 0.66 eV, hole barrier 1.13 eV, dipole +0.19 eV and work of separation 1.70 J/m², with a bare work function of 4.84 eV for LuIr₂ and Ir–S nearest across (its joined cell's furthest atom, of Sb, moved 2.24 Å; less sure, for a rearranged joined cell and the start of a reaction or of mixing)", "another pair of endings ties with the first, in this ranking or in the potential's alone, so its values could have come first"], "bonding": "shortest distance across 2.25 Å (Ir–S, the film's atom first); contacts within 1.17 times their covalent radii and 0.7 Å of both atoms' shortest: Ir–S 4.6 per nm² at 2.25–2.61 Å, Ir–Sb 3.5 per nm² at 2.54–2.64 Å, Lu–S 11.6 per nm² at 2.54–2.90 Å, Lu–Sb 3.5 per nm² at 3.15–3.23 Å", "structure": {"cell_A": [[-7.678, 0.0, 0.0], [-3.839, -11.22, 0.0], [0.0, 0.0, 50.4]], "symbols": "S Sb S S Sb Sb S S Sb S S Sb S S Sb Sb S S Sb S S Sb S S Sb Sb S S Sb S S Sb S S Sb Sb S S Sb S S Sb S S Sb Sb S S Sb S S Sb S S Sb Sb S S Sb S S Sb S S Sb Sb S S Sb S S Sb S S Sb Sb S S Sb S Ir Ir Lu Ir Ir Lu Ir Ir Lu Ir Ir Lu Ir Ir Lu Ir Ir Lu Ir Ir Lu Ir Ir Lu Ir Ir Lu Ir Ir Lu Ir Ir Lu Ir Ir Lu Ir Ir Lu Ir Ir Lu Ir Ir Lu Ir Ir Lu Ir Ir Lu Ir Ir Lu Ir Ir Lu Ir Ir Lu Ir Ir Lu", "substrate_atoms": 80, "positions_from_the_learned_potential_A": [[-6.73, -9.14, 7.64], [-4.81, -10.79, 8.33], [-4.81, -6.27, 8.38], [-6.72, -1.45, 9.46], [-6.73, -7.39, 9.57], [-4.8, -3.62, 10.32], [-4.8, -9.91, 10.6], [-6.72, -4.97, 11.35], [-6.73, -0.42, 11.7], [-4.8, -2.2, 12.37], [-6.72, -7.75, 13.37], [-4.8, -6.0, 14.03], [-4.8, -10.54, 14.3], [-6.72, -4.24, 15.15], [-6.72, -9.27, 15.39], [-4.8, -1.95, 16.05], [-4.8, -6.98, 16.29], [-6.72, -0.68, 17.14], [-6.72, -5.22, 17.41], [-4.8, -3.47, 18.06], [-6.72, -9.08, 19.1], [-4.8, -10.83, 19.75], [-4.8, -6.29, 20.02], [-6.72, -1.37, 20.87], [-6.72, -7.56, 21.11], [-4.8, -3.66, 21.77], [-4.8, -9.85, 22.01], [-6.72, -4.93, 22.86], [-6.72, -0.39, 23.13], [-4.8, -2.14, 23.79], [-6.87, -7.34, 24.99], [-5.06, -5.89, 25.75], [-5.15, -10.8, 25.8], [-6.66, -4.18, 27.04], [-6.73, -9.07, 26.82], [-5.21, -0.94, 26.96], [-4.66, -7.2, 28.02], [-10.59, -9.3, 30.66], [-7.22, -5.89, 30.13], [-5.92, -2.28, 29.92], [-10.57, -9.14, 7.64], [-8.65, -10.79, 8.33], [-8.65, -6.27, 8.38], [-2.88, -1.45, 9.46], [-2.89, -7.39, 9.57], [-8.64, -3.62, 10.32], [-8.64, -9.91, 10.6], [-2.88, -4.97, 11.35], [-2.89, -0.42, 11.7], [-0.97, -2.2, 12.37], [-2.88, -7.75, 13.37], [-8.64, -6.0, 14.03], [-8.64, -10.54, 14.3], [-2.88, -4.24, 15.15], [-10.56, -9.27, 15.39], [-0.96, -1.95, 16.05], [-8.64, -6.98, 16.29], [-2.88, -0.68, 17.14], [-2.88, -5.22, 17.41], [-8.64, -3.47, 18.06], [-10.56, -9.08, 19.1], [-8.64, -10.83, 19.75], [-8.64, -6.29, 20.02], [-2.88, -1.37, 20.87], [-2.88, -7.56, 21.11], [-8.64, -3.66, 21.77], [-8.64, -9.85, 22.01], [-2.88, -4.93, 22.86], [-2.88, -0.39, 23.13], [-0.96, -2.14, 23.79], [-3.25, -7.66, 24.82], [-8.85, -4.97, 26.68], [-8.62, -10.14, 25.5], [-1.91, -3.2, 28.44], [-10.43, -8.54, 26.93], [-3.92, -11.06, 27.89], [-8.74, -7.01, 28.22], [-7.69, -11.06, 28.65], [-4.05, -4.1, 29.57], [-1.52, -0.51, 30.8], [-3.24, -7.8, 42.74], [-5.3, -5.74, 42.76], [-8.1, -6.77, 42.09], [-3.3, -5.83, 41.09], [-5.25, -7.71, 41.1], [-10.02, -8.64, 40.23], [-3.32, -3.95, 39.32], [-9.05, -5.84, 39.32], [-4.26, -6.77, 38.4], [-3.31, -9.57, 37.48], [-9.06, -7.7, 37.48], [-2.35, -4.89, 36.57], [-3.31, -7.66, 35.69], [-5.23, -5.85, 35.65], [-8.07, -6.74, 34.79], [-3.35, -5.86, 33.72], [-5.14, -7.77, 33.78], [-9.96, -8.57, 33.08], [-3.44, -3.92, 32.04], [-8.97, -5.81, 32.11], [-4.4, -7.07, 30.87], [-3.24, -0.31, 42.74], [-9.14, -9.48, 42.76], [-4.26, -10.51, 42.09], [-7.13, -9.57, 41.09], [-5.25, -0.23, 41.1], [-2.34, -1.16, 40.23], [-7.16, -7.69, 39.32], [-5.21, -9.58, 39.32], [-8.1, -10.51, 38.4], [-3.31, -2.09, 37.48], [-1.39, -0.22, 37.48], [-6.19, -8.63, 36.57], [-3.31, -0.18, 35.72], [-9.06, -9.57, 35.7], [-4.25, -10.5, 34.72], [-7.19, -9.56, 33.82], [-5.2, -0.26, 33.87], [-2.41, -1.23, 33.12], [-7.1, -7.61, 32.09], [-5.38, -9.68, 32.02], [-8.2, -10.58, 31.09], [-7.08, -4.05, 42.74], [-1.46, -2.0, 42.76], [-4.26, -3.03, 42.09], [-7.13, -2.09, 41.09], [-1.41, -3.97, 41.1], [-6.18, -4.9, 40.23], [-7.16, -0.21, 39.32], [-5.21, -2.1, 39.32], [-8.1, -3.03, 38.4], [-7.15, -5.83, 37.48], [-5.23, -3.96, 37.48], [-6.19, -1.15, 36.57], [-7.17, -3.98, 35.64], [-1.36, -2.1, 35.7], [-4.29, -3.06, 34.88], [-7.17, -2.07, 33.81], [-1.44, -3.91, 33.81], [-6.17, -4.87, 32.99], [-7.13, -0.1, 32.1], [-5.22, -2.11, 32.08], [-8.39, -3.09, 30.86]], "relaxed_positions_A": [[-6.73, -9.14, 7.64], [-4.81, -10.79, 8.33], [-4.81, -6.27, 8.38], [-6.72, -1.45, 9.46], [-6.73, -7.39, 9.57], [-4.8, -3.62, 10.32], [-4.8, -9.91, 10.6], [-6.72, -4.97, 11.35], [-6.73, -0.42, 11.7], [-4.8, -2.2, 12.37], [-6.72, -7.75, 13.37], [-4.8, -6.0, 14.03], [-4.8, -10.54, 14.3], [-6.72, -4.24, 15.15], [-6.72, -9.27, 15.39], [-4.8, -1.95, 16.05], [-4.8, -6.98, 16.29], [-6.72, -0.68, 17.14], [-6.72, -5.22, 17.41], [-4.8, -3.47, 18.06], [-6.72, -9.08, 19.1], [-4.8, -10.83, 19.75], [-4.8, -6.29, 20.02], [-6.72, -1.37, 20.87], [-6.72, -7.56, 21.11], [-4.8, -3.66, 21.77], [-4.8, -9.85, 22.01], [-6.72, -4.93, 22.86], [-6.72, -0.39, 23.13], [-4.8, -2.14, 23.79], [-7.49, -6.87, 25.38], [-5.39, -5.76, 25.93], [-5.43, -11.53, 26.2], [-6.75, -4.02, 27.14], [-6.5, -9.28, 26.6], [-5.01, -0.82, 26.98], [-4.75, -7.11, 28.18], [-10.56, -9.18, 30.81], [-7.29, -5.69, 30.27], [-5.75, -2.22, 29.98], [-10.57, -9.14, 7.64], [-8.65, -10.79, 8.33], [-8.65, -6.27, 8.38], [-2.88, -1.45, 9.46], [-2.89, -7.39, 9.57], [-8.64, -3.62, 10.32], [-8.64, -9.91, 10.6], [-2.88, -4.97, 11.35], [-2.89, -0.42, 11.7], [-0.97, -2.2, 12.37], [-2.88, -7.75, 13.37], [-8.64, -6.0, 14.03], [-8.64, -10.54, 14.3], [-2.88, -4.24, 15.15], [-10.56, -9.27, 15.39], [-0.96, -1.95, 16.05], [-8.64, -6.98, 16.29], [-2.88, -0.68, 17.14], [-2.88, -5.22, 17.41], [-8.64, -3.47, 18.06], [-10.56, -9.08, 19.1], [-8.64, -10.83, 19.75], [-8.64, -6.29, 20.02], [-2.88, -1.37, 20.87], [-2.88, -7.56, 21.11], [-8.64, -3.66, 21.77], [-8.64, -9.85, 22.01], [-2.88, -4.93, 22.86], [-2.88, -0.39, 23.13], [-0.96, -2.14, 23.79], [-4.52, -8.38, 24.96], [-8.85, -5.17, 26.78], [-8.57, -10.13, 25.36], [-1.9, -3.03, 28.7], [-10.6, -8.49, 26.8], [-3.76, -11.07, 27.92], [-8.77, -6.79, 28.68], [-8.0, -10.47, 28.66], [-3.88, -3.97, 29.77], [-1.66, -0.32, 30.9], [-3.24, -7.64, 42.89], [-5.3, -5.58, 42.91], [-8.1, -6.62, 42.24], [-3.29, -5.68, 41.24], [-5.24, -7.55, 41.25], [-10.02, -8.49, 40.38], [-3.32, -3.79, 39.47], [-9.04, -5.69, 39.47], [-4.26, -6.61, 38.55], [-3.31, -9.41, 37.63], [-9.06, -7.54, 37.63], [-2.34, -4.74, 36.72], [-3.3, -7.52, 35.84], [-5.25, -5.73, 35.8], [-8.07, -6.6, 34.91], [-3.34, -5.68, 33.95], [-5.14, -7.62, 33.94], [-9.96, -8.38, 33.18], [-3.4, -3.75, 32.25], [-9.0, -5.64, 32.28], [-4.44, -7.04, 30.83], [-3.24, -0.16, 42.89], [-9.14, -9.32, 42.91], [-4.26, -10.36, 42.24], [-7.13, -9.42, 41.24], [-5.24, -0.07, 41.25], [-2.34, -1.01, 40.38], [-7.16, -7.53, 39.47], [-5.2, -9.43, 39.47], [-8.1, -10.35, 38.55], [-3.31, -1.93, 37.63], [-1.38, -0.06, 37.63], [-6.18, -8.48, 36.72], [-3.3, -0.04, 35.83], [-9.08, -9.45, 35.83], [-4.26, -10.34, 34.84], [-7.24, -9.39, 33.94], [-5.19, -0.11, 33.97], [-2.44, -1.12, 33.25], [-7.02, -7.42, 32.21], [-5.43, -9.53, 32.15], [-8.18, -10.48, 31.19], [-7.08, -3.9, 42.89], [-1.46, -1.84, 42.91], [-4.26, -2.88, 42.24], [-7.13, -1.94, 41.24], [-1.4, -3.81, 41.25], [-6.18, -4.75, 40.38], [-7.16, -0.05, 39.47], [-5.2, -1.95, 39.47], [-8.1, -2.87, 38.55], [-7.14, -5.68, 37.63], [-5.22, -3.8, 37.63], [-6.18, -1.0, 36.72], [-7.14, -3.79, 35.8], [-1.35, -1.93, 35.85], [-4.31, -2.9, 35.02], [-7.19, -1.97, 33.9], [-1.42, -3.8, 34.02], [-6.15, -4.75, 33.14], [-7.15, 0.09, 32.28], [-5.3, -1.99, 32.17], [-8.33, -2.82, 31.01]], "largest_force_eV_per_A": 0.062}, "notes_on_the_results": {"warnings": ["The joined cell has rearranged, moving an atom of S in Sb₂S₃ by 3.5 Å, and another search could end elsewhere.", "The crystals have begun to react or mix, and the values include that. These atoms have lost at least half of their shortest bonds to their own crystal, and are bonded to the other: 3 S of Sb₂S₃ (from Sb to Ir) and 2 Sb of Sb₂S₃ (from S to Ir).", "Relaxation hadn't settled in the joined cell (0.06 eV/Å)."]}, "run_times": ["structure search with the learned potential PET-MAD and D3 (143 atoms): 602 s on 16 vCPUs (AMD EPYC).", "r²SCAN+rVV10 potentials and edges of a bulk crystal in our DFT code (20 atoms): 6 s on 16 vCPUs (AMD EPYC).", "HSE06 band edges of a bulk crystal in our DFT code (20 atoms): 18 s on 16 vCPUs (AMD EPYC).", "r²SCAN+rVV10 relaxation of a slab in our DFT code, 10 runs (63 to 143 atoms): 280 to 6,367 s each on 16 vCPUs (AMD EPYC, Intel Xeon).", "r²SCAN+rVV10 single point of a slab in our DFT code, 3 runs (143 atoms): 1,307 to 5,268 s each on 60 vCPUs (AMD EPYC, Intel Xeon).", "r²SCAN+rVV10 relaxation of a slab in our DFT code (80 atoms): 99 s on 16 vCPUs (AMD EPYC).", "r²SCAN+rVV10 single point of a slab in our DFT code (80 atoms): 152 s on 16 vCPUs (AMD EPYC).", "r²SCAN+rVV10 single point of a slab in our DFT code, 3 runs (63 atoms): 483 to 1,030 s each on 16 vCPUs (Intel Xeon)."]}